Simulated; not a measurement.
{"formula": "Zr6AgAs2", "space_group": "P-62m", "property": "plasma frequency and Fermi velocity", "method": {"name": "r²SCAN", "program": "The DFT code and BoltzTraP2 26.3.1", "known_error": "In our tests on 28 metals, its plasma frequencies missed the measured ones by 13% in the median and were mostly too high, most of all in the magnets Fe and FeSn, at 1.7 and 2.6 times the measured."}, "notes": ["BoltzTraP2 interpolated the bands from 120 irreducible k-points. The sums over the Fermi surface are at 300 K, without spin–orbit coupling. The plasma frequency is Drude's, unscreened. All electrons are taken to have one mean free path λ, which isn't calculated. Correlations that make electrons heavier are left out."], "values": {"plasma_frequency_eV": 3.09, "rms_fermi_velocity_1e5_m_per_s": 3.22, "resistivity_times_mean_free_path_1e-16_ohm_m2": 17.6, "lowest_plasma_frequency_eV": 2.16, "highest_plasma_frequency_eV": 4.39, "resistivity_times_mean_free_path_along_best_axis_1e-16_ohm_m2": 8.76, "resistivity_times_mean_free_path_along_worst_axis_1e-16_ohm_m2": 35.5}, "structure": {"cell": {"a": 7.535, "c": 3.752}, "sites": [["Zr", "3f", 0.414, 0, 0], ["Zr", "3g", 0.7369, 0, 0.5], ["Ag", "1a", 0, 0, 0], ["As", "2d", "1/3", "2/3", 0.5]], "relaxed_in": "r²SCAN", "starting_structure": "a guess, made by putting other elements into a known structure and scaling its cell"}, "ground_state": {"method": "r²SCAN", "program": "dft", "energy_above_hull_meV_per_atom": 109, "magnetic_order": "none"}, "notes_on_the_results": {"notes": ["The plasma frequency is 2.16 eV in the ab plane and 4.39 along c, with a root mean square of 3.09. On their own k-mesh, these sums have 0.72 states per eV and atom at the Fermi level.", "The resistivity times λ is 35.5 × 10⁻¹⁶ Ω m² in the ab plane and 8.76 along c, with a harmonic mean of 17.6."]}, "run_times": {"this_property": ["r²SCAN single point with band energies (9 atoms, 297 k-points, bands at 49 k-points): 27 s on 4 vCPUs (AMD EPYC).", "r²SCAN single point with band energies, 2 runs (9 atoms, 297 k-points): 16 s (bands at 120 k-points) and 23 s (bands at 320 k-points) on 16 vCPUs (AMD EPYC).", "BoltzTraP2, band interpolation and Boltzmann transport, 2 runs (9 atoms, 6 bands): 4 s (49 irreducible k-points) and 5 s (120 irreducible k-points) on 4 vCPUs (AMD EPYC).", "Together these used 13 vCPU-minutes."]}}